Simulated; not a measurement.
{"formula": "CsGaTiO4", "space_group": "Cm", "property": "effective masses", "method": {"name": "r²SCAN without spin–orbit coupling or phonons, as the bare bands' conductivity masses, averaged over each edge's carriers at 300 K", "program": "The DFT code and BoltzTraP2 26.3.1"}, "notes": ["A carrier's mass is the harmonic mean over directions.", "The distance to the next band is the least at one k-point, among the states within 0.1 eV of the edge.", "A density-of-states mass gives the effective density of states at 300 K, and can lie under the conductivity mass where a band isn't parabolic.", "Coordinates of k are in the reciprocal axes of the conventional cell.", "The remaining notes are on the crystal's structure and ground state.", "In a wide-gap oxide of Ti, V, Nb, Ta, Mo or W, the gap in r²SCAN is typically 0 to 15% below the measured edge of absorption, by our tests."], "caution": "Some of these results are doubtful; see the notes after them.", "values": {"electron_mass_mₑ": 23, "electron_masses_by_direction_mₑ": {"at 15° from the normal to the ab plane": 16, "along b": 27, "at 15° from a": 34}, "electron_density_of_states_mass_mₑ": 15, "effective_density_of_conduction_states_at_300_K_per_cm3": 1.5e+21, "conduction_bottom_at": "zone-boundary point k = (1, 0, −0.5)", "distance_to_the_next_conduction_band_eV": 0.04, "hole_mass_mₑ": 22, "hole_masses_by_direction_mₑ": {"at 9° from the normal to the ab plane": 14, "along b": 22, "at 9° from a": 43}, "hole_density_of_states_mass_mₑ": 15, "effective_density_of_valence_states_at_300_K_per_cm3": 1.5e+21, "valence_top_at": "near k = (0.46, 0, −0.6)", "distance_to_the_next_valence_band_eV": 0.07}, "structure": {"cell": {"a": 11.415, "b": 9.436, "c": 5.694, "beta": 120.33}, "sites": [["Cs", "2a", 0, 0, 0], ["Cs", "2a", 0.4207, 0, 0.9087], ["Ga", "4b", 0.1251, 0.312, 0.6321], ["Ti", "4b", 0.293, 0.3073, 0.3043], ["O", "2a", 0.6005, 0, 0.6004], ["O", "2a", 0.7798, 0, 0.2951], ["O", "4b", 0.171, 0.2374, 0.3896], ["O", "4b", 0.2551, 0.2468, 0.9726], ["O", "4b", 0.4624, 0.2635, 0.5661]], "relaxed_in": "r²SCAN", "starting_structure": "a guess, made by putting other elements into another crystal's structure, and relaxing or resizing it with learned potentials"}, "ground_state": {"method": "r²SCAN", "program": "dft", "energy_above_hull_meV_per_atom": 0, "magnetic_order": "none"}, "notes_on_the_results": {"notes": ["HSE06 puts the conduction bottom at Γ, so the electrons' masses may differ from these.", "The remaining notes are on the crystal's structure and ground state.", "The crystal's relaxation moved far from the starting structure."], "on_the_method": {"known_error": "We have no test on bands as narrow as its electrons' and holes', whose masses depend strongly on the functional, and whose real carriers often hop as small polarons."}}, "run_times": {"this_property": ["r²SCAN single point with band energies, 5 runs (14 atoms, 32 k-points): from 9 s (bands at 97 k-points) to 40 s (bands at 320 k-points) on 16 vCPUs, summing to 1.8 min.", "r²SCAN single point with band energies (14 atoms, 32 k-points, bands at 1 k-point): 16 s on 4 vCPUs (Intel Xeon).", "BoltzTraP2, band interpolation and Boltzmann transport (14 atoms, 6 bands, 378 irreducible k-points): 6 s on 4 vCPUs (AMD EPYC).", "Together these used 31 vCPU-minutes."]}}